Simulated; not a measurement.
{"series": "Adsorption of the dimethylaminosilanes on hydroxylated bixbyite Y₂O₃(111), with 3.1 bridging OH per nm²", "what_changes": "the number of amino groups", "about": "These values are gathered from the members' own records, and the series may have further members that aren't given here. A pair of members is compared in the methods that have both. The methods disagree on it if two put it in opposite orders, each by more than any stated margin, and it's otherwise too close to tell if one is within that margin. Signs are counted likewise. A percentage is null where the mean size is within the margin. Agreement between methods doesn't show that they're right.", "quantities": [{"quantity": "adsorption energy, in eV", "methods_and_checks": ["Plane-wave PAW DFT, with one adsorbate in a periodic slab's cell. A learned potential proposed the poses, r²SCAN+rVV10 relaxed the best, and the other functionals took its lowest structure, which they relaxed again on metals and left as it was elsewhere, so another form may be lower in them. Each value is for the lowest structure found in which the adsorbate stays whole, counted from the clean slab and the free adsorbate, and is negative for binding. A member that reacted in every start, or in effect in its lowest structure, is missing. Reactions weren't searched for and no barrier was calculated, so a member with no remark on a lower product may be only metastable too. Members can also differ in their cell, as each one's coverage shows, and unlike surfaces in their slab's thickness and in how fully they're ended."], "members": [{"member": "SiH4", "note": "0.5 per nm²; Si bonded to the surface's O at 1.78 Å; its class is unchecked against measurements", "r²SCAN+rVV10": -0.89, "rev-vdW-DF2": -0.64, "RPBE-D3": -0.49, "HSE06-D3": -1.04, "ωB97M-V": -0.88}, {"member": "SiH3(NMe2)", "note": "0.5 per nm²; Si bonded to the surface's O at 1.68 Å; its class is unchecked against measurements", "r²SCAN+rVV10": -1.57, "rev-vdW-DF2": -1.2, "RPBE-D3": -1.08, "HSE06-D3": -1.77, "ωB97M-V": -1.56}, {"member": "SiH(NMe2)3", "note": "0.5 per nm²; Si bonded to the surface's O at 1.67 Å; its class is unchecked against measurements", "r²SCAN+rVV10": -1.3, "rev-vdW-DF2": -0.91, "RPBE-D3": -0.91, "HSE06-D3": -1.51, "ωB97M-V": -1.36}], "agreement": {"margin": 0.05, "all methods": {"on_each_member's_sign": {"agree": 3, "disagree": 0}, "on_each_pair's_order": {"agree": 3, "disagree": 0}}, "rev-vdW-DF2 against r²SCAN+rVV10": {"on_each_member's_sign": {"agree": 3, "disagree": 0}, "on_each_pair's_order": {"agree": 3, "disagree": 0}, "mean_difference": 0.337, "mean_absolute_difference_as_percent_of_the_mean_size": 26.9, "mean_absolute_difference_in_changes_between_members_as_percent_of_their_mean_size": 20.6}, "RPBE-D3 against r²SCAN+rVV10": {"on_each_member's_sign": {"agree": 3, "disagree": 0}, "on_each_pair's_order": {"agree": 3, "disagree": 0}, "mean_difference": 0.427, "mean_absolute_difference_as_percent_of_the_mean_size": 34.0, "mean_absolute_difference_in_changes_between_members_as_percent_of_their_mean_size": 14.7}, "HSE06-D3 against r²SCAN+rVV10": {"on_each_member's_sign": {"agree": 3, "disagree": 0}, "on_each_pair's_order": {"agree": 3, "disagree": 0}, "mean_difference": -0.187, "mean_absolute_difference_as_percent_of_the_mean_size": 14.9, "mean_absolute_difference_in_changes_between_members_as_percent_of_their_mean_size": 8.8}, "ωB97M-V against r²SCAN+rVV10": {"on_each_member's_sign": {"agree": 3, "disagree": 0}, "on_each_pair's_order": {"agree": 3, "disagree": 0}, "mean_difference": -0.0133, "mean_absolute_difference_as_percent_of_the_mean_size": 2.1, "mean_absolute_difference_in_changes_between_members_as_percent_of_their_mean_size": 10.3}}}]}